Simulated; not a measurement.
{"formula": "TlAg(SO4)2", "space_group": "C2/m", "property": "band gap", "method": {"name": "HSE06, without phonons or spin–orbit coupling, but for the values that name the coupling", "program": "dft", "known_error": "In our tests on 80 compounds of Cu or Ag, HSE06 missed the measured gap by 0.35 eV on average, and was usually too narrow."}, "notes": ["The change that spin–orbit coupling makes to the gap is from HSE06 made self-consistent with it.", "Coordinates of k are in the reciprocal axes of the conventional cell."], "structure": {"cell": {"a": 8.267, "b": 5.402, "c": 7.503, "beta": 90.57}, "sites": [["Tl", "2a", 0, 0, 0], ["Ag", "2c", 0, 0, 0.5], ["S", "4i", 0.3627, 0, 0.2278], ["O", "4i", 0.266, 0, 0.0596], ["O", "4i", 0.2699, 0, 0.3895], ["O", "8j", 0.0295, 0.2754, 0.7762]], "relaxed_in": "r²SCAN", "starting_structure": "a guess, made by putting other elements into another crystal's structure, and relaxing or resizing it with learned potentials"}, "values": {"band_gap_eV": 2.49, "gap_type": "indirect", "valence_top_at": "zone-boundary point k = (0.5, 0.5, 0)", "conduction_bottom_at": "Γ", "least_direct_gap_eV": 2.67, "least_direct_gap_at": "Γ", "band_gap_with_spin_orbit_eV": 2.45, "least_direct_gap_with_spin_orbit_eV": 2.62}, "ground_state": {"method": "r²SCAN", "program": "dft", "energy_above_hull_meV_per_atom": 0, "band_gap_eV": 1.23, "band_gap_with_spin_orbit_eV": 1.19, "magnetic_order": "none"}, "run_times": {"this_property": ["HSE06 single point with band energies, 2 runs (12 atoms): 12 s (24 k-points, bands at 1 k-point) and 35 s (108 k-points, bands at 5 k-points) on 16 vCPUs (Intel Xeon).", "HSE06+SOC single point with band energies (12 atoms, 24 k-points, bands at 1 k-point): 62 s on 16 vCPUs (Intel Xeon).", "Together these used 29 vCPU-minutes."]}}